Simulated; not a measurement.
{"formula": "Ti2MnCo3", "space_group": "P-3m1", "property": "orbital make-up of the electronic states", "method": {"name": "r²SCAN, with Löwdin's projections of the states", "program": "our DFT code", "known_error": "In our tests on 61 crystals, our DFT code and VASP agreed within 0.05 eV on a centre and 1 point on a share nine times in ten, but another choice of orbitals often changes a share by 10 to 60% of itself, and typically moves a centre by 0.1 eV, or by 0.3 for an early metal's d and 0.7 for a metal's p."}, "notes": ["Our DFT code projects the states on free atoms' orbitals, made orthogonal by Löwdin's method, and our own script averages over energy, so counts and shares are approximate.", "A shell's centre is the mean energy of the middle 80% of its filled states, over all its element's atoms, and its marks are the means around their 10% and 90% points. Its count includes its share of the bonds, so a formally empty shell has one too.", "Energies are from the Fermi level, and states are counted down to −12 eV, or −17 for Ti 3d. A shell may have gaps between its marks, so its centre is a mean and needn't be a level. Weight in a distant band can pull a mark far out, and the centre too.", "Densities of states are of both spins, and are converged to about 5%, except beside narrow peaks and in dips. Those at the Fermi level are averaged over about 0.1 eV, so beside a steep edge they take in its tail.", "The rest of the states lies in shells that aren't named, such as most elements' outer s, or in no orbital, as between the atoms. Most metals' empty p shells aren't projected on, so their neighbours' counts and shares take in part of that weight.", "The remaining notes are on the crystal's structure and ground state.", "r²SCAN can give a metal moments that are too large, or that the real one lacks, and can choose the wrong order."], "structure": {"cell": {"a": 4.171, "c": 10.197}, "sites": [["Ti", "1a", 0, 0, 0], ["Ti", "1b", 0, 0, 0.5], ["Ti", "2d", "1/3", "2/3", 0.1746], ["Mn", "2d", "1/3", "2/3", 0.6658], ["Co", "2c", 0, 0, 0.2492], ["Co", "2d", "1/3", "2/3", 0.4184], ["Co", "2d", "1/3", "2/3", 0.9185]], "relaxed_in": "r²SCAN", "starting_structure": "a guess, made by putting other elements into another crystal's structure, and relaxing or resizing it with learned potentials"}, "values": {"filled_shells": {"Ti 3d": {"electrons_per_atom": 2.9, "centre_eV": -2.4, "lower_mark_eV": -4.3, "upper_mark_eV": -0.7}, "Mn 3d": {"electrons_per_atom": 5.7, "centre_eV": -2.6, "lower_mark_eV": -4.3, "upper_mark_eV": -1.2}, "Co 3d": {"electrons_per_atom": 7.8, "centre_eV": -2.39, "lower_mark_eV": -4.0, "upper_mark_eV": -1.2}}, "states_at_the_fermi_level_per_eV_per_atom": 0.33, "mean_states_per_eV_per_atom_in_ranges_from_the_fermi_level": {"−1.5 to 0 eV": 0.95, "−0.3 to 0 eV": 0.31, "0 to 0.3 eV": 0.37, "0 to 1.5 eV": 0.87}, "shares_at_the_fermi_level_percent": {"Ti 3d": 43, "Co 3d": 16, "Mn 3d": 10, "the rest": 31}, "states_at_the_fermi_level_per_eV_per_atom_of_its_element": {"Ti 3d": 0.42, "Mn 3d": 0.19, "Co 3d": 0.11}}, "ground_state": {"method": "r²SCAN", "program": "our DFT code", "energy_above_hull_meV_per_atom": 0, "magnetic_order": "ferrimagnetic"}, "repeats": [{"of": "the analysis of the shells", "report": ["Our own script projected VASP's r²SCAN states of our DFT code's structure on free atoms' orbitals, made orthogonal by Löwdin's method, so counts and shares are approximate.", "Filled states per atom, of the shells that this analysis covers, with their centre, and in brackets their mean energies around the 10% and the 90% mark: Ti 3d, 2.9 electrons at −2.40 eV (−4.26 to −0.74); Mn 3d, 5.7 electrons at −2.59 eV (−4.29 to −1.16); Co 3d, 7.8 electrons at −2.39 eV (−3.97 to −1.17).", "Energies are from the Fermi level, and states are counted down to −12 eV, or −17 for Ti 3d. A shell may have gaps between its marks, and a little weight in a distant band can pull either one far out."]}, {"of": "the analysis of the Fermi level", "report": ["Our own script projected VASP's r²SCAN states of our DFT code's structure on free atoms' orbitals, made orthogonal by Löwdin's method, so counts and shares are approximate.", "States at the Fermi level, per eV and per atom of each element: Ti 3d 0.413, Mn 3d 0.185 and Co 3d 0.104. So the states there are 43% Ti 3d, 10% Mn 3d, 16% Co 3d and 31% in other orbitals.", "All the states, of both spins, per eV and atom: 0.320 at the Fermi level. Below it they average 0.307 over 0.3 eV and 0.950 over 1.5 eV, and above it 0.370 and 0.847.", "Within 1.5 eV of the Fermi level, and averaged over about 0.1 eV, that density is highest (2.30) at the lower end of that range. It is lowest (0.30) at −0.15 eV."]}], "notes_on_the_results": {"notes": ["Within 1.5 eV of the Fermi level the density of states, per eV and atom and averaged over about 0.1 eV, is highest (2.31) at the lower end of that range. Within 1.5 eV of the Fermi level it is lowest (0.30) at −0.15 eV."]}, "run_times": {"this_property": ["Our DFT code, r²SCAN single point with density of states (12 atoms, 400 k-points, 2,268-point k-mesh for the density of states, spin-polarised): 55 s on 16 vCPUs (AMD EPYC)."]}}